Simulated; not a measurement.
{"material": "Fm-3m Co₂MnGe(111) on R-3m RbErS₂(0001)", "family": "metals on semiconductors and insulators", "design": {"substrate": "RbErS2", "film": "Co2MnGe", "fit": 1}, "method": "One abrupt interface between two stoichiometric slabs in vacuum, at 0 K, with the film strained to the substrate. Indices are on the axes of each space group's standard setting. Each crystal was relaxed beforehand in r²SCAN+rVV10 in VASP. The learned potential PET-MAD ranked its faces and endings, and with D3 chose the arrangement, and but for magnetic metals and some other magnets set the film's thinning and inner displacements and each slab's far face, which DFT holds as they are. r²SCAN+rVV10 in our DFT code (PAW, 480 eV, dipole correction) relaxed up to 6 Å on each side of the interface, and the same atoms of each slab alone, for up to three pairs of endings. The values are those of the pair with the highest work of separation less the cost of its two cuts, which is the potential's less what the bare slabs gain in DFT. Band edges are those of the unstrained bulk crystals in HSE06, plus any spin–orbit shift from r²SCAN in VASP, lined up by the atoms' potentials in each slab's middle, and followed to the interface along any field there.", "check_against_measurements": {"summary": "The barriers were compared with published measurements on 249 pairs, whatever face was measured and with a pair's two barriers related by its measured gap, and were 0.45 eV off for electrons and 0.53 for holes (root mean square), with the largest misses on wide gaps. Their differences between two substrates under one metal beat predicting none, though for electrons only narrowly without the gaps of over 5 eV, but those between two metals on one substrate didn't: they were 0.44 eV off against 0.38, though 70% of those measured at 0.2 eV or more had the right sign. The works were compared with those of 62 pairs, mostly from liquid drops on ceramics or glass and then raised by 28% (the median by which the solid metals' calculated surface energies exceed their liquids' measured surface tensions), and were 0.76 J/m² too high on average, most of all on nitrides, SiC and diamond, and their differences were worse than predicting none (1.04 against 0.54 J/m²). The dipole is unchecked. Where two metals' barriers were calculated to differ by 0.65 eV or more, the measured difference was typically a third of that, so a ranking of metals is the calculation's, and may not hold in real contacts. The 25 electron barriers that were calculated at 0.6 eV or less, with 1.5 eV or more for holes, were 0.5 eV too low on average. About a fifth of the library was added after this comparison: most of its magnets, ordered alloys and semimetals, every crystal of over 24 atoms, and those with Pr, Nd or a noble gas. Eleven electron barriers with those metals, seven of them Cr's, were then 0.77 eV off, or 0.43 without Cr on BN, which was 2.2 eV too low. Three more were stopped unfinished.", "properties": {"electron barrier": {"bar": "missed, with an error in a change of substrate of 0.63 eV, against a bar of 0.40 and 1.31 for predicting no change", "least_change_taken_as_resolved": "0.65 eV"}, "hole barrier": {"bar": "missed, with an error in a change of substrate of 0.80 eV, against a bar of 0.40 and 1.71 for predicting no change", "least_change_taken_as_resolved": "0.8 eV"}}, "failed": {"a barrier's change between two metals on one substrate": "an error of 0.44 eV, against a bar of 0.40 and 0.38 for predicting no change", "work of separation": "an error in a change of 1.04 J/m², against a bar of 0.45 and 0.54 for predicting no change"}}, "known_limit": "Against measurements of liquid metals on crystals with a gap, this method's works of separation did worse than predicting no change. They are those of ideal, clean faces, and can be many times the measured ones, above all on diamond, SiC and nitrides. Where our DFT code holds a lanthanide's 4f shell in the core, it uses pslibrary's PAW files with an added f projector. That projector was set by agreement with VASP, so a repeat in VASP isn't wholly independent.", "warnings": ["r²SCAN often makes a magnetic metal's moments too large, as it may Co₂MnGe's.", "The 4f electrons of Er are held in the core, as for a trivalent atom, by pslibrary's PAW files with an added f projector that was set by agreement with VASP.", "Nothing tests how far the two crystals would react in time, or whether this interface could be grown. Other faces, endings or oxygen contents can give very different values."], "caution": "Some of these results are doubtful; see the notes after them.", "substrate": {"formula": "RbErS2", "space_group": "R-3m", "lattice_lengths_A": [3.999, 3.999, 22.825], "face": "(0001)", "cells_in_the_ending": 2, "outer_planes_before_relaxing": "Rb, S₂ at 2.3 Å", "on_the_relaxed_bare_face": "each element's outermost atom lies at a depth of 0.0 Å for Rb, 2.0 Å for S and 3.5 Å for Er", "hse06_gap_eV": 3.16, "r2scan_rvv10_gap_without_spin_orbit_coupling_eV": 2.63, "spin_orbit_coupling_included": true, "bare_ionisation_energy_eV": 2.03, "bare_electron_affinity_eV": -1.14}, "film": {"formula": "Co2MnGe", "space_group": "Fm-3m", "lattice_lengths_A": [5.669, 5.669, 5.669], "face": "(111)", "cells_in_the_ending": 1, "outer_planes_before_relaxing": "Ge, Co at 0.8 Å, Mn at 1.6 Å, Co at 2.5 Å", "on_the_relaxed_bare_face": "each element's outermost atom lies at a depth of 0.0 Å for Ge, 0.7 Å for Co and 1.5 Å for Mn", "note": "The lattice lengths are the unstrained crystal's, and the bare levels the strained film's.", "bare_work_function_eV": 5.19}, "fit": "2 cells of Co₂MnGe(111) on 2 of RbErS₂(0001), with [10-1] along [11-20], in 27.7 Å² and 56 atoms; the film is strained by −0.2% and −0.2% in the plane and +0.3% along its normal", "values": {"electron_barrier_eV": 2.89, "hole_barrier_eV": 0.28, "work_of_separation_J_per_m2": 0.46, "shortest_distance_across_A": 3.73, "interface_dipole_eV": 3.44}, "standard_errors": {"electron_barrier_eV": 0.2, "hole_barrier_eV": 0.2, "interface_dipole_eV": 0.2}, "definitions": {"electron_barrier_eV": "The substrate's conduction edge less the Fermi level.", "hole_barrier_eV": "The Fermi level less the substrate's valence edge.", "work_of_separation_J_per_m2": "The energy to part the interface into two relaxed slabs, with the film still strained.", "shortest_distance_across_A": "The shortest distance between an atom of the substrate and one of the film.", "interface_dipole_eV": "How far joining raises the film's levels against the substrate's, from where a common vacuum level puts them.", "standard_errors": "Rough allowances for tied endings, a field in a slab, charge in r²SCAN's bands or a semimetal's gap on the k-mesh. They aren't statistical, and leave out the method's own error."}, "search": ["the learned potential PET-MAD, with D3's dispersion, relaxed 32 placings of 2 pairs of endings, and has a work of separation of 0.57 J/m² for this one", "RbErS₂(0001) is made neutral by a partly filled outer plane, and ends, before relaxing and in 2 cells of its face, in Rb, S₂ at 2.3 Å", "Co₂MnGe ends, before relaxing and in one cell of its face, in Ge, Co at 0.8 Å, Mn at 1.6 Å, Co at 2.5 Å", "the potential has no spin, and was given Y in place of Er, Ni in place of Co and Cr in place of Mn", "in the search, magnetic Co₂MnGe kept its bulk's structure throughout"], "other_endings": ["in the same DFT with Co₂MnGe ending in Co, Mn at 0.8 Å, Co at 1.6 Å, Ge at 2.5 Å, which ranks 0.18 J/m² behind: electron barrier 2.89 eV, hole barrier 0.27 eV, dipole +2.28 eV and work of separation 0.32 J/m², with a bare work function of 4.04 eV for Co₂MnGe and Co–Rb nearest across (its joined cell's furthest atom, of Rb, moved 0.22 Å; less sure, for charge in r²SCAN's own bands and states deep in a bare slab's gap)"], "bonding": "shortest distance across 3.73 Å (Ge–Rb, the film's atom first); contacts within 1.17 times their covalent radii and 0.7 Å of both atoms' shortest: Ge–Rb 10.8 per nm² at 3.73–3.76 Å", "magnetism": ["bulk Co₂MnGe is ferromagnetic, with 1.0 µB on Co and 3.2 µB on Mn and 5.0 µB for each formula unit, which came lowest from 10 collinear starts in VASP's r²SCAN before it was relaxed, by 159 meV for each magnetic atom; longer and non-collinear orders weren't tried, and the real crystal's may differ", "in our DFT code's spheres, which differ from VASP's, its magnetic atoms nearest the interface have 3.2 µB on Mn and 0.9 to 1.1 µB on Co, against 3.2 µB on Mn and 1.0 µB on Co at the bare face; inside the slab they have 3.1 µB on Mn and 1.0 µB on Co", "with spins started as in the bulk, the joined cell has 42.0 µB, and its parts 41.8"], "moments_of_the_structures_atoms_bohr_magnetons": [0.0, 0.0, -0.0, 0.0, 0.0, 0.0, 0.0, 0.0, 0.0, -0.0, -0.0, 0.0, 0.0, -0.0, -0.0, -0.0, 0.0, 0.0, -0.0, -0.0, -0.0, -0.0, -0.0, -0.0, 1.71, 3.36, 0.95, -0.05, 1.07, 3.09, 1.07, -0.05, 0.96, 3.14, 1.06, -0.04, 1.06, 3.17, 1.08, -0.09, 1.71, 3.36, 0.95, -0.05, 1.07, 3.09, 1.07, -0.05, 0.96, 3.14, 1.07, -0.04, 1.05, 3.21, 0.94, -0.08], "structure": {"cell_A": [[-2.0, 3.463, 0.0], [-5.999, -3.463, 0.0], [0.0, 0.0, 51.2]], "symbols": "Rb S S Er Er S S Rb Rb S S Er Er S S Rb Rb S S Er Er S S Rb Co Mn Co Ge Co Mn Co Ge Co Mn Co Ge Co Mn Co Ge Co Mn Co Ge Co Mn Co Ge Co Mn Co Ge Co Mn Co Ge", "substrate_atoms": 24, "positions_from_the_learned_potential_A": [[-4.02, -0.01, 6.77], [-6.0, -1.15, 8.86], [-2.01, -1.16, 8.84], [-1.99, 1.16, 10.32], [-4.02, -2.32, 10.35], [-3.99, 0.01, 11.84], [-0.01, -0.01, 11.84], [-4.0, 2.31, 14.16], [-6.0, -1.15, 14.16], [-6.0, 1.15, 16.5], [-2.0, 1.15, 16.5], [-2.0, 3.46, 17.96], [-4.0, -0.0, 17.96], [-4.0, 2.31, 19.42], [-6.0, -1.15, 19.42], [-2.0, 1.15, 21.76], [-6.0, 1.15, 21.76], [-4.02, -0.0, 24.0], [-6.0, -3.46, 24.01], [-6.02, -1.17, 25.58], [-2.0, -1.15, 25.54], [-2.02, 1.15, 26.99], [-4.0, -2.3, 27.01], [-4.0, 0.01, 29.23], [-6.01, -1.13, 44.43], [-0.01, 0.02, 43.6], [-4.01, -2.29, 42.78], [-6.01, -1.13, 41.96], [-0.01, 0.02, 41.14], [-4.01, -2.29, 40.32], [-6.01, -1.13, 39.5], [-0.01, 0.02, 38.68], [-4.01, -2.29, 37.86], [-6.01, -1.13, 37.04], [-0.01, 0.02, 36.22], [-4.01, -2.29, 35.4], [-6.01, -1.13, 34.58], [-0.01, 0.02, 33.76], [-4.01, -2.29, 32.94], [-6.01, -1.13, 32.12], [-2.01, -1.13, 44.43], [-4.01, 0.02, 43.6], [-2.01, 1.18, 42.78], [-2.01, -1.13, 41.96], [-4.01, 0.02, 41.14], [-2.01, 1.18, 40.32], [-2.01, -1.13, 39.5], [-4.01, 0.02, 38.68], [-2.01, 1.18, 37.86], [-2.01, -1.13, 37.04], [-4.01, 0.02, 36.22], [-2.01, 1.18, 35.4], [-2.01, -1.13, 34.58], [-4.01, 0.02, 33.76], [-2.01, 1.18, 32.94], [-2.01, -1.13, 32.12]], "relaxed_positions_A": [[-4.02, -0.01, 6.77], [-6.0, -1.15, 8.86], [-2.01, -1.16, 8.84], [-1.99, 1.16, 10.32], [-4.02, -2.32, 10.35], [-3.99, 0.01, 11.84], [-0.01, -0.01, 11.84], [-4.0, 2.31, 14.16], [-6.0, -1.15, 14.16], [-6.0, 1.15, 16.5], [-2.0, 1.15, 16.5], [-2.0, 3.46, 17.96], [-4.0, 0.0, 17.96], [-4.0, 2.31, 19.42], [-6.0, -1.15, 19.42], [-2.0, 1.15, 21.76], [-6.0, 1.15, 21.76], [-4.01, -0.0, 24.09], [-5.99, -3.46, 24.1], [-6.01, -1.16, 25.6], [-1.99, -1.15, 25.56], [-2.01, 1.15, 26.99], [-3.99, -2.3, 27.0], [-3.99, 0.01, 29.23], [-6.01, -1.14, 44.35], [-0.01, 0.02, 43.53], [-4.01, -2.29, 42.71], [-6.01, -1.14, 41.89], [-0.01, 0.02, 41.07], [-4.01, -2.29, 40.24], [-6.01, -1.14, 39.42], [-0.01, 0.02, 38.6], [-4.01, -2.29, 37.78], [-6.01, -1.14, 36.98], [-0.01, 0.02, 36.14], [-4.02, -2.29, 35.31], [-6.02, -1.14, 34.54], [-0.02, 0.01, 33.61], [-4.02, -2.3, 32.82], [-6.05, -1.16, 32.15], [-2.01, -1.14, 44.35], [-4.01, 0.02, 43.53], [-2.01, 1.17, 42.71], [-2.01, -1.14, 41.89], [-4.01, 0.02, 41.07], [-2.01, 1.17, 40.24], [-2.01, -1.14, 39.42], [-4.01, 0.02, 38.6], [-2.01, 1.17, 37.78], [-2.01, -1.14, 36.98], [-4.01, 0.02, 36.14], [-2.02, 1.17, 35.32], [-2.02, -1.14, 34.55], [-4.03, 0.01, 33.61], [-2.03, 1.16, 32.86], [-2.0, -1.13, 32.17]], "largest_force_eV_per_A": 0.05}, "notes_on_the_results": {"warnings": ["Alone, the slab of RbErS₂ has states deep in its gap, as a face that isn't fully reconstructed does. Its bare levels, the dipole and the work may therefore be far from a real surface's, and so may the line-up where the crystals hardly bond.", "The Fermi level has reached r²SCAN's own valence band, whose carriers hold it back, so the barriers are less sure. The edges are read just behind the relaxed atoms."]}, "run_times": ["structure search with the learned potential PET-MAD and D3 (56 atoms): 111 s on 16 vCPUs (AMD EPYC).", "r²SCAN+rVV10 potentials and edges of a bulk crystal in our DFT code (4 atoms): 11 s on 16 vCPUs (Intel Xeon).", "HSE06 band edges of a bulk crystal in our DFT code (4 atoms): 19 s on 16 vCPUs (AMD EPYC).", "r²SCAN+rVV10 relaxation of a slab in our DFT code, 5 runs (24 to 56 atoms): 60 to 345 s each on 16 vCPUs (AMD EPYC, Intel Xeon).", "r²SCAN+rVV10 single point of a slab in our DFT code, 2 runs (56 atoms): 182 to 270 s each on 60 vCPUs (Intel Xeon).", "r²SCAN+rVV10 single point of a slab in our DFT code, 3 runs (24 to 32 atoms): 52 to 187 s each on 16 vCPUs (Intel Xeon)."]}